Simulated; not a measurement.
{"formula": "Ca5Au2Zn", "space_group": "I4/mcm", "property": "plasma frequency and Fermi velocity", "method": {"name": "r²SCAN", "program": "The DFT code and BoltzTraP2 26.3.1", "known_error": "In our tests on 28 metals, its plasma frequencies missed the measured ones by 13% in the median and were mostly too high, most of all in the magnets Fe and FeSn, at 1.7 and 2.6 times the measured."}, "notes": ["BoltzTraP2 interpolated the bands from 851 irreducible k-points. The sums over the Fermi surface are at 300 K, without spin–orbit coupling. The plasma frequency is Drude's, unscreened. All electrons are taken to have one mean free path λ, which isn't calculated. Correlations that make electrons heavier are left out."], "values": {"plasma_frequency_eV": 3.12, "rms_fermi_velocity_1e5_m_per_s": 4.01, "resistivity_times_mean_free_path_1e-16_ohm_m2": 21.4, "lowest_plasma_frequency_eV": 2.92, "highest_plasma_frequency_eV": 3.22, "resistivity_times_mean_free_path_along_best_axis_1e-16_ohm_m2": 20.2, "resistivity_times_mean_free_path_along_worst_axis_1e-16_ohm_m2": 24.1}, "structure": {"cell": {"a": 7.944, "c": 14.471}, "sites": [["Ca", "4c", 0, 0, 0], ["Ca", "16l", 0.167, 0.667, 0.1418], ["Au", "8h", 0.3698, 0.8698, 0], ["Zn", "4a", 0, 0, 0.25]], "relaxed_in": "r²SCAN", "starting_structure": "a guess, made by putting other elements into a known structure and scaling its cell"}, "ground_state": {"method": "r²SCAN", "program": "dft", "energy_above_hull_meV_per_atom": 6, "magnetic_order": "none"}, "notes_on_the_results": {"notes": ["The plasma frequency is 3.22 eV in the ab plane and 2.92 along c, with a root mean square of 3.12. On their own k-mesh, these sums have 0.66 states per eV and atom at the Fermi level.", "The resistivity times λ is 20.2 × 10⁻¹⁶ Ω m² in the ab plane and 24.1 along c, with a harmonic mean of 21.4."]}, "run_times": {"this_property": ["r²SCAN single point with band energies, 9 runs (16 atoms, 5×5×5 k-mesh): from 12 s (bands at 148 k-points) to 91 s (bands at 851 k-points) on 16 vCPUs, summing to 6.7 min.", "BoltzTraP2, band interpolation and Boltzmann transport, 5 runs (16 atoms): from 2 s (9 bands, 27 irreducible k-points) to 7 s (10 bands, 851 irreducible k-points) on 4 vCPUs (AMD EPYC), summing to 20 s.", "Together these used 1.8 vCPU-hours."]}}